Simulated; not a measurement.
{"material": "P312 SrGeTeO₆(11-22) on P-3m1 Ge₂Sb₂Te₅(0001)", "family": "junctions of semiconductors and insulators", "design": {"substrate": "Ge2Sb2Te5", "film": "SrGeTeO6", "fit": 1}, "method": "One abrupt interface between two stoichiometric slabs in vacuum, at 0 K, with the film strained to the substrate. Indices are on the axes of each space group's standard setting. Each crystal was relaxed beforehand in r²SCAN+rVV10 in VASP. The learned potential PET-MAD ranked its faces and endings, and with D3 chose the arrangement, and but for magnetic metals and some other magnets set the film's thinning and inner displacements and each slab's far face, which DFT holds as they are. r²SCAN+rVV10 in our DFT code (PAW, 480 eV, dipole correction) relaxed up to 6 Å on each side of the interface, and the same atoms of each slab alone, for up to three pairs of endings. The values are those of the pair with the highest work of separation less the cost of its two cuts, which is the potential's less what the bare slabs gain in DFT. Band edges are those of the unstrained bulk crystals in HSE06, plus any spin–orbit shift from r²SCAN in VASP, lined up by the atoms' potentials in each slab's middle, and followed to the interface along any field there.", "check_against_measurements": {"summary": "The valence offsets were compared with published measurements on 103 pairs, whatever face was measured, and the conduction offsets on 40, many of them derived from measured gaps. They were 0.91 and 0.93 eV off (root mean square). Half of the valence offsets were within 0.38 eV, but 19 missed by over 1 eV, and the worst by 3.9 eV. Sorted afterwards, those with a face that is said to be made neutral by a partly filled plane, or with a warning of a field, did no better than predicting no change, and those with a gap of over 6 eV were about 1.2 eV off. The work and the dipole are unchecked. About a fifth of the library was added after this comparison: most of its magnets, ordered alloys and semimetals, every crystal of over 24 atoms, and those with Pr, Nd or a noble gas.", "properties": {"valence offset": {"bar": "missed, with a mean error in a change of 0.92 eV, against a bar of 0.35 and 1.76 for predicting no change", "least_change_taken_as_resolved": "0.95 eV"}, "conduction offset": {"bar": "missed, with a mean error in a change of 0.70 eV, against a bar of 0.35 and 1.42 for predicting no change", "least_change_taken_as_resolved": "0.95 eV"}}}, "warnings": ["Spin–orbit coupling may close or invert Ge₂Sb₂Te₅'s gap, which these edges don't allow for, so they may be out by a few tenths of an eV.", "Ge₂Sb₂Te₅ is a small ordered cell, which stands for a crystal whose mixed atoms are usually disordered. Its gap and band edges may differ from a random one's by a few tenths of an eV.", "Nothing tests how far the two crystals would react in time, or whether this interface could be grown. Other faces, endings or oxygen contents can give very different values."], "caution": "Some of these results are doubtful; see the notes after them.", "substrate": {"formula": "Ge2Sb2Te5", "space_group": "P-3m1", "lattice_lengths_A": [4.243, 4.243, 17.33], "face": "(0001)", "cells_in_the_ending": 1, "outer_planes_before_relaxing": "Te, Sb at 1.7 Å", "on_the_relaxed_bare_face": "each element's outermost atom lies at a depth of 0.0 Å for Te, 1.7 Å for Sb and 5.4 Å for Ge", "hse06_gap_eV": 0.33, "r2scan_rvv10_gap_without_spin_orbit_coupling_eV": 0.37, "spin_orbit_coupling_included": true, "bare_ionisation_energy_eV": 4.69, "bare_electron_affinity_eV": 4.36}, "film": {"formula": "SrGeTeO6", "space_group": "P312", "lattice_lengths_A": [5.067, 5.067, 5.397], "face": "(11-22)", "cells_in_the_ending": 1, "outer_planes_before_relaxing": "O, O₂ at 0.8 Å, SrGeTe at 1.2 Å, O₃ at 1.7 Å (the cut goes through a plane of O₃, and leaves it partly filled, with O)", "on_the_relaxed_bare_face": "each element's outermost atom lies at a depth of 0.0 Å for O, 1.2 Å for Sr, 1.2 Å for Te and 1.3 Å for Ge", "note": "The lattice lengths are the unstrained crystal's, and the bare levels the strained film's.", "hse06_gap_eV": 5.25, "r2scan_rvv10_gap_without_spin_orbit_coupling_eV": 4.07, "spin_orbit_coupling_included": true, "bare_ionisation_energy_eV": 8.48, "bare_electron_affinity_eV": 3.24}, "fit": "1 cell of SrGeTeO₆(11-22) on 4 of Ge₂Sb₂Te₅(0001), with [11-2-3] along [1-100], in 62.4 Å² and 162 atoms; the film is strained by −0.7% and −3.3% in the plane and +1.8% along its normal", "values": {"valence_offset_eV": -3.28, "conduction_offset_eV": 1.63, "work_of_separation_J_per_m2": 0.31, "shortest_distance_across_A": 3.03, "interface_dipole_eV": 0.51, "alignment": "straddling (type I), with the lower conduction edge in Ge₂Sb₂Te₅ and the higher valence edge in Ge₂Sb₂Te₅"}, "standard_errors": {}, "definitions": {"valence_offset_eV": "The film's valence edge less the substrate's.", "conduction_offset_eV": "The film's conduction edge less the substrate's.", "work_of_separation_J_per_m2": "The energy to part the interface into two relaxed slabs, with the film still strained.", "shortest_distance_across_A": "The shortest distance between an atom of the substrate and one of the film.", "interface_dipole_eV": "How far joining raises the film's levels against the substrate's, from where a common vacuum level puts them."}, "search": ["the learned potential PET-MAD, with D3's dispersion, relaxed 32 placings, and has a work of separation of 0.30 J/m² for this one", "Ge₂Sb₂Te₅ ends, before relaxing and in one cell of its face, in Te, Sb at 1.7 Å", "SrGeTeO₆ ends, before relaxing and in one cell of its face, in O, O₂ at 0.8 Å, SrGeTe at 1.2 Å, O₃ at 1.7 Å (the cut goes through a plane of O₃, and leaves it partly filled, with O)", "SrGeTeO₆ is chiral, and the search may have laid it in either hand"], "other_endings": [], "bonding": "shortest distance across 3.03 Å (O–Te, the film's atom first); contacts within 1.17 times their covalent radii and 0.7 Å of both atoms' shortest: Sr–Te 1.6 per nm² at 3.44 Å", "structure": {"cell_A": [[0.0, 7.35, 0.0], [-8.487, 0.0, 0.0], [0.0, 0.0, 67.2]], "symbols": "Te Sb Te Ge Te Ge Te Sb Te Te Sb Te Ge Te Ge Te Sb Te Te Sb Te Ge Te Ge Te Sb Te Te Sb Te Ge Te Ge Te Sb Te Te Sb Te Ge Te Ge Te Sb Te Te Sb Te Ge Te Ge Te Sb Te Te Sb Te Ge Te Ge Te Sb Te Te Sb Te Ge Te Ge Te Sb Te O O O Sr Ge Te O O O O O O Sr Ge Te O O O O O O Sr Ge Te O O O O O O Sr Ge Te O O O O O O Sr Ge Te O O O O O O Sr Ge Te O O O O O O Sr Ge Te O O O O O O Sr Ge Te O O O O O O Sr Ge Te O O O O O O Sr Ge Te O O O", "substrate_atoms": 72, "positions_from_the_learned_potential_A": [[-2.12, 1.23, 7.29], [-4.24, 0.0, 9.0], [-4.24, 2.45, 11.01], [-2.12, 1.22, 12.67], [-4.24, -0.0, 14.39], [-4.24, 2.45, 16.11], [-2.12, 1.22, 17.77], [-4.24, -0.0, 19.8], [-4.24, 2.45, 21.5], [-2.12, 1.22, 24.61], [-4.24, -0.0, 26.31], [-4.24, 2.45, 28.34], [-2.12, 1.22, 30.0], [-4.24, -0.0, 31.72], [-4.24, 2.45, 33.44], [-2.11, 1.23, 35.08], [-4.24, 7.35, 37.1], [-4.24, 2.44, 38.85], [-4.24, 4.9, 7.29], [-6.36, 3.68, 9.0], [-6.36, 6.13, 11.01], [-4.24, 4.9, 12.67], [-6.36, 3.67, 14.39], [-6.36, 6.12, 16.11], [-4.24, 4.9, 17.77], [-6.36, 3.67, 19.8], [-6.36, 6.12, 21.5], [-4.24, 4.9, 24.61], [-6.36, 3.67, 26.31], [-6.36, 6.12, 28.34], [-4.24, 4.9, 30.0], [-6.36, 3.67, 31.72], [-6.36, 6.12, 33.44], [-4.25, 4.92, 35.08], [-6.33, 3.63, 37.12], [-6.31, 6.13, 38.78], [-6.36, 1.23, 7.29], [-8.48, 0.0, 9.0], [-8.48, 2.45, 11.01], [-6.36, 1.22, 12.67], [0.0, 0.0, 14.39], [0.0, 2.45, 16.11], [-6.36, 1.22, 17.77], [0.0, 0.0, 19.8], [0.0, 2.45, 21.5], [-6.36, 1.22, 24.61], [0.0, 0.0, 26.31], [0.0, 2.45, 28.34], [-6.36, 1.22, 30.0], [0.0, 0.0, 31.72], [0.0, 2.45, 33.44], [-6.38, 1.24, 35.09], [-0.01, 7.29, 37.11], [-0.01, 2.48, 38.76], [-8.48, 4.9, 7.29], [-2.12, 3.68, 9.0], [-2.12, 6.13, 11.01], [0.0, 4.9, 12.67], [-2.12, 3.67, 14.39], [-2.12, 6.12, 16.11], [0.0, 4.9, 17.77], [-2.12, 3.67, 19.8], [-2.12, 6.12, 21.5], [0.0, 4.9, 24.61], [-2.12, 3.67, 26.31], [-2.12, 6.12, 28.34], [0.0, 4.9, 30.0], [-2.12, 3.67, 31.72], [-2.12, 6.12, 33.44], [-0.0, 4.92, 35.11], [-2.16, 3.66, 37.12], [-2.18, 6.12, 38.78], [-4.32, 6.03, 59.91], [-2.25, 4.23, 59.25], [-6.31, 4.21, 59.17], [-4.48, 2.53, 58.7], [-5.72, 5.74, 58.63], [-2.89, 5.85, 58.66], [-5.85, 0.29, 58.49], [-2.72, 0.42, 58.47], [-0.06, 0.81, 58.2], [-4.29, 5.37, 57.46], [-6.99, 5.84, 57.24], [-1.52, 5.92, 57.31], [-8.46, 3.88, 57.64], [-1.45, 0.45, 57.0], [-7.11, 0.4, 56.99], [-1.65, 2.31, 56.65], [-6.82, 2.29, 56.67], [-4.29, 2.53, 56.31], [-0.07, 0.19, 55.75], [-2.67, 0.32, 55.6], [-5.85, 0.32, 55.53], [-4.27, 5.9, 54.98], [-5.7, 2.16, 55.12], [-2.82, 2.19, 55.12], [-5.8, 3.99, 54.69], [-2.68, 4.05, 54.65], [-0.03, 4.28, 54.43], [-4.28, 1.75, 53.93], [-6.92, 2.03, 53.71], [-1.58, 2.06, 53.67], [-8.49, 0.23, 53.23], [-1.44, 3.9, 53.24], [-7.06, 3.9, 53.24], [-1.56, 5.75, 52.8], [-6.84, 5.78, 52.82], [-4.27, 5.97, 52.55], [-0.04, 3.47, 52.05], [-2.68, 3.75, 51.83], [-5.82, 3.79, 51.79], [-4.24, 1.95, 51.35], [-5.68, 5.62, 51.36], [-2.82, 5.62, 51.36], [-5.8, 0.12, 50.92], [-2.6, 0.15, 50.94], [-0.02, 0.34, 50.67], [-4.28, 5.2, 50.17], [-6.92, 5.48, 49.95], [-1.58, 5.51, 49.91], [-8.49, 3.67, 49.47], [-1.44, 7.35, 49.48], [-7.06, 7.34, 49.48], [-1.56, 1.84, 49.04], [-6.84, 1.87, 49.06], [-4.27, 2.06, 48.79], [-0.04, 6.92, 48.29], [-2.68, 7.2, 48.07], [-5.82, 7.23, 48.03], [-4.24, 5.39, 47.59], [-5.68, 1.72, 47.6], [-2.82, 1.72, 47.6], [-5.8, 3.57, 47.16], [-2.6, 3.6, 47.18], [-0.02, 3.79, 46.91], [-4.27, 1.38, 46.38], [-6.91, 1.56, 46.19], [-1.57, 1.6, 46.13], [-0.01, 7.07, 45.86], [-1.44, 3.43, 45.73], [-7.05, 3.42, 45.71], [-1.59, 5.27, 45.32], [-6.92, 5.29, 45.23], [-4.31, 5.41, 45.08], [-0.03, 3.07, 44.53], [-2.56, 3.31, 44.18], [-5.89, 3.3, 44.18], [-4.21, 1.7, 43.27], [-5.69, 5.15, 43.82], [-2.85, 5.21, 43.86], [-5.75, 7.02, 43.49], [-2.71, 7.11, 43.63], [-0.0, 0.24, 43.34], [-4.28, 4.8, 42.64], [-6.97, 5.16, 42.37], [-1.59, 5.32, 42.36], [-0.23, 3.09, 42.17], [-1.47, 7.21, 42.23], [-7.09, 7.09, 42.12], [-2.08, 1.37, 41.65], [-6.47, 1.39, 41.56], [-0.09, 6.92, 40.91]], "relaxed_positions_A": [[-2.12, 1.23, 7.29], [-4.24, 0.0, 9.0], [-4.24, 2.45, 11.01], [-2.12, 1.22, 12.67], [-4.24, 0.0, 14.39], [-4.24, 2.45, 16.11], [-2.12, 1.22, 17.77], [-4.24, 0.0, 19.8], [-4.24, 2.45, 21.5], [-2.12, 1.22, 24.61], [-4.24, 0.0, 26.31], [-4.24, 2.45, 28.34], [-2.12, 1.22, 30.0], [-4.24, 0.0, 31.72], [-4.24, 2.45, 33.44], [-2.11, 1.22, 35.13], [-4.23, 7.35, 37.16], [-4.23, 2.44, 38.89], [-4.24, 4.9, 7.29], [-6.36, 3.68, 9.0], [-6.36, 6.13, 11.01], [-4.24, 4.9, 12.67], [-6.36, 3.67, 14.39], [-6.36, 6.12, 16.11], [-4.24, 4.9, 17.77], [-6.36, 3.67, 19.8], [-6.36, 6.12, 21.5], [-4.24, 4.9, 24.61], [-6.36, 3.67, 26.31], [-6.36, 6.12, 28.34], [-4.24, 4.9, 30.0], [-6.36, 3.67, 31.72], [-6.36, 6.12, 33.44], [-4.24, 4.92, 35.1], [-6.31, 3.63, 37.15], [-6.3, 6.12, 38.87], [-6.36, 1.23, 7.29], [-8.48, 0.0, 9.0], [-8.48, 2.45, 11.01], [-6.36, 1.22, 12.67], [0.0, 0.0, 14.39], [0.0, 2.45, 16.11], [-6.36, 1.22, 17.77], [0.0, 0.0, 19.8], [0.0, 2.45, 21.5], [-6.36, 1.22, 24.61], [0.0, 0.0, 26.31], [0.0, 2.45, 28.34], [-6.36, 1.22, 30.0], [0.0, 0.0, 31.72], [0.0, 2.45, 33.44], [-6.37, 1.25, 35.14], [-0.0, 7.29, 37.14], [-0.0, 2.47, 38.77], [-8.48, 4.9, 7.29], [-2.12, 3.68, 9.0], [-2.12, 6.13, 11.01], [0.0, 4.9, 12.67], [-2.12, 3.67, 14.39], [-2.12, 6.12, 16.11], [0.0, 4.9, 17.77], [-2.12, 3.67, 19.8], [-2.12, 6.12, 21.5], [0.0, 4.9, 24.61], [-2.12, 3.67, 26.31], [-2.12, 6.12, 28.34], [0.0, 4.9, 30.0], [-2.12, 3.67, 31.72], [-2.12, 6.12, 33.44], [0.0, 4.91, 35.13], [-2.15, 3.67, 37.13], [-2.16, 6.12, 38.83], [-4.34, 6.04, 59.89], [-2.26, 4.24, 59.23], [-6.32, 4.22, 59.14], [-4.49, 2.54, 58.68], [-5.74, 5.75, 58.61], [-2.9, 5.86, 58.64], [-5.86, 0.3, 58.47], [-2.74, 0.43, 58.45], [-0.07, 0.82, 58.17], [-4.3, 5.38, 57.44], [-7.0, 5.85, 57.22], [-1.53, 5.93, 57.29], [-8.48, 3.9, 57.62], [-1.46, 0.46, 56.98], [-7.12, 0.41, 56.97], [-1.66, 2.32, 56.63], [-6.83, 2.3, 56.65], [-4.3, 2.54, 56.29], [-0.08, 0.2, 55.73], [-2.69, 0.33, 55.58], [-5.87, 0.33, 55.51], [-4.28, 5.91, 54.96], [-5.72, 2.17, 55.1], [-2.84, 2.2, 55.1], [-5.81, 4.0, 54.67], [-2.69, 4.06, 54.63], [-0.04, 4.29, 54.41], [-4.29, 1.76, 53.91], [-6.93, 2.04, 53.68], [-1.59, 2.07, 53.65], [-8.5, 0.24, 53.21], [-1.45, 3.91, 53.22], [-7.08, 3.91, 53.22], [-1.57, 5.76, 52.78], [-6.85, 5.79, 52.8], [-4.28, 5.98, 52.53], [-0.05, 3.48, 52.03], [-2.69, 3.76, 51.8], [-5.84, 3.8, 51.77], [-4.25, 1.96, 51.33], [-5.69, 5.63, 51.34], [-2.83, 5.63, 51.34], [-5.81, 0.13, 50.9], [-2.61, 0.16, 50.92], [-0.04, 0.35, 50.65], [-4.29, 5.21, 50.15], [-6.93, 5.49, 49.92], [-1.59, 5.52, 49.89], [-8.5, 3.68, 49.45], [-1.45, 7.36, 49.46], [-7.08, 7.35, 49.46], [-1.57, 1.85, 49.02], [-6.85, 1.88, 49.04], [-4.28, 2.07, 48.77], [-0.05, 6.93, 48.27], [-2.69, 7.21, 48.04], [-5.84, 7.24, 48.01], [-4.25, 5.4, 47.57], [-5.69, 1.73, 47.58], [-2.83, 1.73, 47.58], [-5.81, 3.58, 47.14], [-2.61, 3.61, 47.16], [-0.04, 3.8, 46.89], [-4.28, 1.38, 46.37], [-6.92, 1.58, 46.17], [-1.59, 1.61, 46.12], [-0.03, 7.08, 45.83], [-1.45, 3.44, 45.71], [-7.07, 3.43, 45.7], [-1.61, 5.28, 45.3], [-6.92, 5.3, 45.23], [-4.32, 5.43, 45.06], [-0.04, 3.07, 44.52], [-2.58, 3.32, 44.17], [-5.9, 3.31, 44.17], [-4.23, 1.7, 43.27], [-5.7, 5.16, 43.81], [-2.87, 5.21, 43.85], [-5.77, 7.02, 43.47], [-2.72, 7.11, 43.63], [-0.0, 0.23, 43.33], [-4.29, 4.81, 42.63], [-6.99, 5.17, 42.36], [-1.61, 5.32, 42.36], [-0.25, 3.11, 42.14], [-1.47, 7.22, 42.23], [-7.11, 7.09, 42.1], [-2.09, 1.38, 41.67], [-6.51, 1.39, 41.56], [-0.11, 6.91, 40.92]], "largest_force_eV_per_A": 0.029}, "notes_on_the_results": {"warnings": ["The slab of SrGeTeO₆ carries a field, by which its levels are put 0.28 eV lower at the interface than in its middle. The values are less sure for that.", "In the slab of SrGeTeO₆, the elements' potentials have shifted from the bulk's by amounts that differ by 0.28 eV, and their mean places its edges.", "SrGeTeO₆'s bare levels, and so the dipole, are those of its partly filled plane, and may be far from a real surface's. So may the line-up, where the crystals hardly bond."]}, "run_times": ["structure search with the learned potential PET-MAD and D3 (162 atoms): 523 s on 16 vCPUs (AMD EPYC).", "r²SCAN+rVV10 potentials and edges of a bulk crystal in our DFT code, 2 runs (9 atoms): 5 to 9 s each on 16 vCPUs (AMD EPYC).", "HSE06 band edges of a bulk crystal in our DFT code, 2 runs (9 atoms): 10 to 17 s each on 16 vCPUs (AMD EPYC).", "r²SCAN+rVV10 relaxation of a slab in our DFT code, 3 runs (72 to 162 atoms): 48 to 838 s each on 16 vCPUs (AMD EPYC, Intel Xeon).", "r²SCAN+rVV10 single point of a slab in our DFT code, 3 runs (72 to 162 atoms): 148 to 1,456 s each on 16 vCPUs (Intel Xeon)."]}